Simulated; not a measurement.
{"formula": "LaNiPdGe2", "space_group": "P4/nmm", "property": "plasma frequency and Fermi velocity", "method": {"name": "r²SCAN", "program": "The DFT code and BoltzTraP2 26.3.1", "known_error": "In our tests on 28 metals, its plasma frequencies missed the measured ones by 13% in the median and were mostly too high, most of all in the magnets Fe and FeSn, at 1.7 and 2.6 times the measured."}, "notes": ["BoltzTraP2 interpolated the bands from 288 irreducible k-points. The sums over the Fermi surface are at 300 K, without spin–orbit coupling. The plasma frequency is Drude's, unscreened. All electrons are taken to have one mean free path λ, which isn't calculated. Correlations that make electrons heavier are left out."], "values": {"plasma_frequency_eV": 4.33, "rms_fermi_velocity_1e5_m_per_s": 4.78, "resistivity_times_mean_free_path_1e-16_ohm_m2": 13.0, "lowest_plasma_frequency_eV": 3.02, "highest_plasma_frequency_eV": 4.86, "resistivity_times_mean_free_path_along_best_axis_1e-16_ohm_m2": 10.6, "resistivity_times_mean_free_path_along_worst_axis_1e-16_ohm_m2": 24.0}, "structure": {"origin_choice": 2, "cell": {"a": 4.281, "c": 9.868}, "sites": [["La", "2c", 0.25, 0.25, 0.2596], ["Ni", "2c", 0.25, 0.25, 0.6151], ["Pd", "2a", 0.75, 0.25, 0], ["Ge", "2b", 0.75, 0.25, 0.5], ["Ge", "2c", 0.25, 0.25, 0.8574]], "relaxed_in": "r²SCAN", "starting_structure": "a guess, made by putting other elements into another crystal's structure, and relaxing or resizing it with learned potentials"}, "ground_state": {"method": "r²SCAN", "program": "dft", "energy_above_hull_meV_per_atom": 0, "magnetic_order": "none"}, "notes_on_the_results": {"notes": ["The plasma frequency is 4.86 eV in the ab plane and 3.02 along c, with a root mean square of 4.33. On their own k-mesh, these sums have 0.57 states per eV and atom at the Fermi level.", "The resistivity times λ is 10.6 × 10⁻¹⁶ Ω m² in the ab plane and 24.0 along c, with a harmonic mean of 13.0."]}, "run_times": {"this_property": ["r²SCAN single point with band energies (10 atoms, 256 k-points, bands at 50 k-points): 20 s on 4 vCPUs (AMD EPYC).", "r²SCAN single point with band energies, 4 runs (10 atoms, 256 k-points): from 10 s (bands at 126 k-points) to 21 s (bands at 320 k-points) on 16 vCPUs (AMD EPYC), summing to 54 s.", "BoltzTraP2, band interpolation and Boltzmann transport, 3 runs (10 atoms, 7 bands): from 4 s (50 irreducible k-points) to 4 s (288 irreducible k-points) on 4 vCPUs (AMD EPYC), summing to 12 s.", "Together these used 17 vCPU-minutes."]}}